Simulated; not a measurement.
{"reaction": "HfCpCl3 + Si(OH)(OSiH3)3 → Hf(OSi(OSiH3)3)Cl3 + CpH", "site": "Si(OH)(OSiH3)3 stands for a lone silanol. The surface is silica.", "what": "Exchange. It breaks Hf–C and H–O, and makes Hf–O and H–C.", "abbreviations": {"CpH": "cyclopentadiene, C5H6", "Cp": "cyclopentadienyl, C5H5"}, "about": "In area-selective deposition, unwanted growth often starts at a few sites or flaws of the surface that should stay bare. This is one first reaction at such a site, of a precursor, a fragment of one, an inhibitor, a co-reactant or a by-product. The second reactant is a small molecule that stands for one site of a surface, and its other groups only cap the bonds that would go on into the solid. It's free in the gas, so it lacks the solid's stiffness, crowding and neighbouring sites, and a cap that bends round and binds can set a value or a trend. Each molecule is taken as a monomer, though some dimerise, as many of Al's do. The entropies and rates are those of two free molecules, so they don't give a chance of sticking to a surface. The reaction was listed by rule, so the same pair may react faster in another way, and its molecules may never have been made. A complex may be held by a cap, and needn't be the lowest. Formulas show which atoms were joined at the start, and no multiple bonds.", "method": {"program": "PySCF 2.15.1, in Gaussian basis sets with density fitting. Elements beyond Kr have scalar-relativistic core potentials, and lighter ones no relativity.", "search": "The learned potential OrbMol-v2 searched each molecule's shapes, conformers and spins. It sought the path from random guesses with the bonds half made, and by drawing the free molecules together, and followed each saddle down on both sides. Isomers of one complex are taken to interconvert freely.", "structures": "The lowest few forms of each molecule and the lowest path's saddles were relaxed in ωB97X-D3(BJ), in def2-TZVP with def2-SVP on C and H. So were that path's intermediates, and the reactants' complex and the deepest one where the potential binds them by over 34 kJ/mol, in one whole spin. That functional also gave the harmonic vibrations (by finite differences), the dipoles, the Mayer bond orders and the Hirshfeld charges, whose free atoms are spherical, spin-restricted Hartree–Fock ones.", "energies": "Single points on those structures in def2-TZVPD, with no counterpoise correction. ωB97M-V is the main method, and each molecule has the spin that is lowest in it. Open shells are unrestricted, and so is a singlet saddle, pair's complex or molecule with a partly filled d shell, where ωB97X-D3(BJ) finds that lower. Those states were tested for stability only in that functional, from which the others start. The d⁰ molecules of Cr, Ru and Os were tested too, unless a doubt says otherwise, but are taken as open shells only where all four functionals prefer that by 8 kJ/mol or more, since exact exchange favours it. Other singlet molecules are restricted and untested. r²SCAN has no exact exchange, and usually puts barriers too low. Spin–orbit coupling is left out, but for the levels of free O, OH and halogen atoms, which are from separate first-order PBE0 runs in our DFT code.", "thermal_terms": "Ideal gases at 1 bar, of rigid rotors with unscaled harmonic vibrations, each in one conformer. The entropy of modes under about 100 cm⁻¹ is damped by Grimme's formula. All the methods share these terms.", "rates": "Transition-state theory from the free reactants over each saddle, with Eckart's tunnelling. That is in series with their meeting, as hard spheres 5 Å across, and with the products' parting, by detailed balance with such a meeting (or for a single product, with its falling apart at kT/h). They're forward rates, in the limit of high pressure, with any complex in a steady state. An error of 10 kJ/mol changes one eightfold at 300 °C. The shared entropies' error can be tenfold too, and isn't in the spread."}, "known_errors": ["Against measurements on small molecules, ωB97M-V missed three of our five marks. Its reaction enthalpies are off by 7 kJ/mol on average (8%) in 27 cases with no transition metal, which passed, and by 20 (24%) in 14 with one, which missed. Its 16 rates of abstraction are off threefold on average, which passed. Its 12 other rates are off twentyfold, and their changes between like cases by 106%, which missed. The worst are its only two of transition metals: Ti(NMe2)4 with NH3 is ten million times too slow, for no known reason, and Fe(CO)4 with H2, which changes spin, 20,000 times too fast. Its 20 activation energies are off by 7 kJ/mol (42%), which missed. In that order CCSD(T), which lacks that Ti case, is off by 6%, 16%, elevenfold, eightfold and 21%. Four more cases have no calculated rate. Nearly all the rates are of silanes and germanes, and none is of Mo, W, Ru, Rh or Ir, nor of an exchange between centres, a silylation, an addition to an oxo or a transfer of O.", "In 47 random cases with a rate, most of them small, a separate search from other random starts gave one over ten times higher in 1 (2%), by 300,000 times, and over ten times lower in 2.", "DFT refines only the potential's lowest saddle for a stage, unless that fails. ", "No site's model was checked against a measurement on a surface. So a small difference between two sites may be chance."], "molecules": {"HfCpCl3": {"spin": "singlet", "reacting_bonds": ["Hf–C 2.47 Å, order 0.37; summed over that group's 5 donor atoms, 1.82"], "charges_e": ["Hf +0.56"], "dipole_D": 4.32, "symmetry_number": 1}, "Si(OH)(OSiH3)3": {"spin": "singlet", "reacting_bonds": ["H–O 0.96 Å, order 0.93"], "dipole_D": 0.85, "symmetry_number": 1}, "Hf(OSi(OSiH3)3)Cl3": {"spin": "singlet", "reacting_bonds": ["Hf–O 1.91 Å, order 1.09"], "charges_e": ["Hf +0.70"], "dipole_D": 1.79, "symmetry_number": 1}, "CpH": {"spin": "singlet", "reacting_bonds": ["H–C 1.11 Å, order 0.92"], "dipole_D": 0.49, "symmetry_number": 2}}, "reaction_enthalpy_at_298_K_kJ_mol": {"ωB97M-V": 6.8, "PW6B95-D3(BJ)": 5.9, "PBE0-D3(BJ)": 9.0, "r²SCAN-D4": 1.2, "range": "7.8 kJ/mol, of values near zero", "signs": "too near zero to tell"}, "of_which_zero_point_kJ_mol": -1.4, "reaction_entropy_at_298_K_J_mol_K": -32.5, "ωB97M-V_reaction_free_energy_at_1_bar_kJ_mol": {"100 °C": 19.1, "200 °C": 22.9, "300 °C": 26.8, "400 °C": 30.7}, "paths": [{"whole_spin": "singlet", "tries": 224, "path": "The lowest found. A lower one may exist.", "stages": [{"saddle_between": "the reactants' complex and the products' complex, by descents on the potential, whose saddle is like this one", "imaginary_mode_cm-1": "1276i", "enthalpy_over_the_free_reactants_at_298_K_kJ_mol": {"ωB97M-V": 46.7, "PW6B95-D3(BJ)": 41.0, "PBE0-D3(BJ)": 39.4, "r²SCAN-D4": 32.1, "range": "14.6 kJ/mol, 37% of their mean size", "signs": "agree"}, "of_which_zero_point_kJ_mol": -7.7, "entropy_at_298_K_J_mol_K": -250.9, "parting": ["Hf–C 2.51 Å, order 0.43; summed over that group's 5 donor atoms, 0.76", "H–O 1.24 Å, order 0.36"], "forming": ["Hf–O 2.08 Å, order 0.66", "H–C 1.40 Å, order 0.48"], "other_bonds_between_the_two": ["Hf–Si 3.54 Å, order 0.14", "Hf–H 2.35 Å, order 0.18"], "charge_on_the_first_reactants_atoms_e": 0.01, "structure_Å": "Hf 0.00 0.00 0.00; C -3.02 1.16 -1.59; H -3.24 1.31 -2.65; C -3.58 0.13 -0.75; H -4.45 -0.48 -0.99; C -3.05 0.32 0.57; H -3.28 -0.28 1.44; C -2.08 1.33 0.50; H -1.56 1.77 1.36; C -2.08 1.87 -0.85; H -1.47 2.70 -1.20; Cl 1.76 -1.33 -0.89; Cl -0.06 -0.91 2.15; Cl 1.18 2.03 0.24; O -1.32 -1.16 -1.11; H -2.46 -0.68 -0.96; Si -1.17 -2.07 -2.48; O -0.28 -1.22 -3.54; Si 0.46 0.24 -3.50; H -0.19 1.14 -4.48; H 0.23 0.87 -2.17; H 1.91 0.12 -3.74; O -0.52 -3.49 -2.16; Si 0.16 -4.40 -0.96; H -0.51 -5.73 -0.99; H -0.07 -3.76 0.35; H 1.61 -4.57 -1.22; O -2.66 -2.27 -3.08; Si -3.63 -1.62 -4.23; H -4.93 -1.26 -3.59; H -3.85 -2.60 -5.31; H -3.01 -0.39 -4.79"}], "lowest_complexes_found": [{"what": "the reactants' complex", "enthalpy_over_the_free_reactants_at_298_K_kJ_mol": {"ωB97M-V": -65.5, "PW6B95-D3(BJ)": -67.8, "PBE0-D3(BJ)": -58.3, "r²SCAN-D4": -53.8, "range": "14.0 kJ/mol, 23% of their mean size", "signs": "agree"}, "entropy_at_298_K_J_mol_K": -229.0, "parting": ["Hf–C 2.46 Å, order 0.40; summed over that group's 5 donor atoms, 1.93", "H–O 0.97 Å, order 0.86"], "forming": ["Hf–O 2.30 Å, order 0.37", "H–C 3.39 Å, order 0.00"], "charge_on_the_first_reactants_atoms_e": -0.06}]}], "rates": {"°C": [100, 200, 300, 400], "log10_rate_constant_cm3_per_molecule_and_s": {"ωB97M-V": [-25.5, -24.1, -23.1, -22.4], "PW6B95-D3(BJ)": [-24.7, -23.5, -22.6, -21.9], "PBE0-D3(BJ)": [-24.5, -23.3, -22.5, -21.8], "r²SCAN-D4": [-23.5, -22.5, -21.8, -21.2], "range": [2.0, 1.6, 1.3, 1.2]}, "ωB97M-V_log10_chance_per_collision": [-15.8, -14.5, -13.5, -12.8], "ωB97M-V_limited_at_300_°C_by": "a saddle", "ωB97M-V_tunnelling_factor_at_the_highest_saddle": [3.2, 2.0, 1.6, 1.4]}, "doubts": ["Some of these results are doubtful; see the notes after them."], "notes_on_the_results": {"doubts": ["The highest saddle is also held by another of the model's groups (Hf–H 2.35 Å, order 0.18). Unless that is a neighbouring group of the site itself, a surface may not offer it, so the saddle may lie too low."]}, "run_times": ["search over shapes, conformers and spins, with the learned potential OrbMol-v2, 4 runs (11 to 21 atoms): 20 to 93 s each on 4 vCPUs (AMD EPYC).", "ωB97X-D3(BJ) relaxations and vibrations, and single points in four functionals, in PySCF (14 atoms): 1,043 s on 8 vCPUs (AMD EPYC).", "ωB97X-D3(BJ) relaxations and vibrations, and single points in four functionals, in PySCF (18 atoms): 841 s on 16 vCPUs (AMD EPYC).", "ωB97X-D3(BJ) relaxations and vibrations, and single points in four functionals, in PySCF (21 atoms): 3,838 s on 32 vCPUs (AMD EPYC).", "ωB97X-D3(BJ) relaxations and vibrations, and single points in four functionals, in PySCF (11 atoms): 154 s on 4 vCPUs (AMD EPYC).", "search for a reaction's path, with the learned potential OrbMol-v2, 2 runs (32 atoms): 1,666 to 1,732 s each on 16 vCPUs (AMD EPYC).", "ωB97X-D3(BJ) saddle search and vibrations, and single points in four functionals, in PySCF (32 atoms): 8,642 s on 32 vCPUs (AMD EPYC).", "ωB97X-D3(BJ) relaxation of a complex, its vibrations, and single points in four functionals, in PySCF (32 atoms): 10,122 s on 32 vCPUs (AMD EPYC)."]}